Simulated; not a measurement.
{"series": "Ordered monolayers: R = 1H,1H,2H,2H-perfluorohexyl; bare AlN(10-10); 2.59 molecules per nm²", "what_changes": "the head", "about": "These values are gathered from the members' own records, and the series may have further members that aren't given here. A pair of members is compared in the methods that have both. The methods disagree on it if two put it in opposite orders, each by more than any stated margin, and it's otherwise too close to tell if one is within that margin. Signs are counted likewise. A percentage is null where the mean size is within the margin. Agreement between methods doesn't show that they're right.", "quantities": [{"quantity": "the energy of the equation, per molecule, in eV", "methods_and_checks": ["Plane-wave PAW DFT in VASP 6.6.1, at 0 K with no vibrations. rev-vdW-DF2 relaxed the structures, and r²SCAN+rVV10, optB88-vdW and BEEF-vdW are single points on those. These calculations missed our marks against measured monolayers, as their changes of work function are off by 69 to 87%, mostly too negative, and their energies are unchecked. A second, harder search of 55 random layers found a packing over 0.1 eV lower for 3 of them, by up to 0.3 eV (16%). It moved their changes of work function, which depend strongly on the packing, by about 0.14 eV (12%) on average, and by up to 1.6 eV."], "members": [{"member": "R–COOH → RCOO* + H*", "rev-vdW-DF2": -4.98, "r²SCAN+rVV10": -5.38, "optB88-vdW": -5.37, "BEEF-vdW": -4.8}, {"member": "R–PO(OH)₂ → RPO₃H* + H*", "note": "Protons moved as it relaxed. In each cell the molecules have given 4 to the face, where by the equation they give 2. The values are of the relaxed structure.", "rev-vdW-DF2": -6.84, "r²SCAN+rVV10": -7.33, "optB88-vdW": -7.27, "BEEF-vdW": -6.59}, {"member": "R–SH → RS* + H*", "rev-vdW-DF2": -3.48, "r²SCAN+rVV10": -3.75, "optB88-vdW": -3.77, "BEEF-vdW": -3.21}], "agreement": {"margin": 0.1, "all methods": {"on_each_member's_sign": {"agree": 3, "disagree": 0}, "on_each_pair's_order": {"agree": 3, "disagree": 0}}, "r²SCAN+rVV10 against rev-vdW-DF2": {"on_each_member's_sign": {"agree": 3, "disagree": 0}, "on_each_pair's_order": {"agree": 3, "disagree": 0}, "mean_difference": -0.387, "mean_absolute_difference_as_percent_of_the_mean_size": 7.6, "mean_absolute_difference_in_changes_between_members_as_percent_of_their_mean_size": 6.5}, "optB88-vdW against rev-vdW-DF2": {"on_each_member's_sign": {"agree": 3, "disagree": 0}, "on_each_pair's_order": {"agree": 3, "disagree": 0}, "mean_difference": -0.37, "mean_absolute_difference_as_percent_of_the_mean_size": 7.3, "mean_absolute_difference_in_changes_between_members_as_percent_of_their_mean_size": 4.2}, "BEEF-vdW against rev-vdW-DF2": {"on_each_member's_sign": {"agree": 3, "disagree": 0}, "on_each_pair's_order": {"agree": 3, "disagree": 0}, "mean_difference": 0.233, "mean_absolute_difference_as_percent_of_the_mean_size": 4.6, "mean_absolute_difference_in_changes_between_members_as_percent_of_their_mean_size": 2.7}}}, {"quantity": "the change of work function, in eV", "methods_and_checks": ["Plane-wave PAW DFT in VASP 6.6.1, at 0 K with no vibrations. rev-vdW-DF2 relaxed the structures, and r²SCAN+rVV10, optB88-vdW and BEEF-vdW are single points on those. These calculations missed our marks against measured monolayers, as their changes of work function are off by 69 to 87%, mostly too negative, and their energies are unchecked. A second, harder search of 55 random layers found a packing over 0.1 eV lower for 3 of them, by up to 0.3 eV (16%). It moved their changes of work function, which depend strongly on the packing, by about 0.14 eV (12%) on average, and by up to 1.6 eV."], "members": [{"member": "R–COOH → RCOO* + H*", "rev-vdW-DF2": -0.12, "r²SCAN+rVV10": -0.11, "optB88-vdW": -0.12, "BEEF-vdW": -0.04}, {"member": "R–PO(OH)₂ → RPO₃H* + H*", "note": "Protons moved as it relaxed. In each cell the molecules have given 4 to the face, where by the equation they give 2. The values are of the relaxed structure.", "rev-vdW-DF2": 2.17, "r²SCAN+rVV10": 2.29, "optB88-vdW": 2.2, "BEEF-vdW": 2.34}, {"member": "R–SH → RS* + H*", "rev-vdW-DF2": 0.11, "r²SCAN+rVV10": 0.15, "optB88-vdW": 0.12, "BEEF-vdW": 0.21}], "agreement": {"margin": 0.3, "all methods": {"on_each_member's_sign": {"agree": 1, "disagree": 0, "too_close_to_tell": 2}, "on_each_pair's_order": {"agree": 2, "disagree": 0, "too_close_to_tell": 1}}, "r²SCAN+rVV10 against rev-vdW-DF2": {"on_each_member's_sign": {"agree": 1, "disagree": 0, "too_close_to_tell": 2}, "on_each_pair's_order": {"agree": 2, "disagree": 0, "too_close_to_tell": 1}, "mean_difference": 0.0567, "mean_absolute_difference_as_percent_of_the_mean_size": 7.1, "mean_absolute_difference_in_changes_between_members_as_percent_of_their_mean_size": 4.8}, "optB88-vdW against rev-vdW-DF2": {"on_each_member's_sign": {"agree": 1, "disagree": 0, "too_close_to_tell": 2}, "on_each_pair's_order": {"agree": 2, "disagree": 0, "too_close_to_tell": 1}, "mean_difference": 0.0133, "mean_absolute_difference_as_percent_of_the_mean_size": 1.7, "mean_absolute_difference_in_changes_between_members_as_percent_of_their_mean_size": 1.3}, "BEEF-vdW against rev-vdW-DF2": {"on_each_member's_sign": {"agree": 1, "disagree": 0, "too_close_to_tell": 2}, "on_each_pair's_order": {"agree": 2, "disagree": 0, "too_close_to_tell": 1}, "mean_difference": 0.117, "mean_absolute_difference_as_percent_of_the_mean_size": 14.6, "mean_absolute_difference_in_changes_between_members_as_percent_of_their_mean_size": 3.9}}}]}